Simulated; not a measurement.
{"property": "segregation of a dopant, solute or vacancy to a planar fault", "host": "Ti", "host_structure": "hcp", "fault": "top of the slip by 1/3[-1 2 -1 0] on (1 0 -1 0)", "guest": "Rh on a site of Ti", "series": ["Guests on sites of Ti at the top of the slip by 1/3[-1 2 -1 0] on (1 0 -1 0) in hcp Ti"], "definition": "A segregation energy is that of the cell with the guest at a site, less that with it at the reference, 11.1 Å from the fault's middle. A negative one means that the fault binds the guest. The crystal has slipped by 0.35 of the vector, where its energy is highest, so a negative one lowers the barrier to slip.", "method": "r²SCAN, with plane waves and PAW, in a fixed periodic cell of 144 sites, in which the faults lie 23 Å apart and the guest 11.0 Å from its images. The learned potential PET-MAD, which knows no charge, relaxed 15 starts, with the guest or its neighbours pushed off each site. r²SCAN relaxed every atom, from each ideal site, keeping each start's symmetry, with each atomic plane's centre held sideways. The plane waves faded out smoothly about a cutoff of 450 eV, with Gaussian smearing of 0.2 eV, and energies are taken to zero width. It was relaxed on 3×3×1 k-points, and its energy is on 6×6×2. The DFT code's search for lower electronic states ran on each final structure, on the coarser mesh, and included magnetic ones. PBEsol and RPBE repeated the main sites as single points on r²SCAN's structures, at 360 and 360 eV. The structures were scaled by 0.989 for PBEsol and 1.011 for RPBE, which brings the pure host to that functional's own volume. There is no spin–orbit coupling, and no vibration or temperature. Neighbours are listed out to 3.51 Å, or to 1.22 times the nearest one's distance if that is more.", "known_errors": "These segregation energies haven't been checked against measurements. Wider or longer cells, or denser k-meshes, moved the energies of ten substitutional solutes in nonmagnetic elemental metals by 0.005 eV (5%) on average, and at most by 0.02. Larger cells weren't tried in compounds. A search with three times the starts and no symmetry changed one of 13 cases drawn at random, none of them an interstitial, by over 0.01 eV. That was Ni in TiN, by 0.06, which can leave its site in several directions. A metal's expansion is an estimate, corrected by the finer mesh's stress and a guessed stiffness, and can differ by 0.05 Å from its relaxed structure's.", "doubts": ["Some of these results are doubtful; see the notes after them."], "segregation_energy_on_the_site_nearest_the_fault's_middle_eV": {"PBEsol": -0.237, "RPBE": -0.238}, "lowest_site_near_the_fault": {"height_ang": -1.85, "segregation_energy_eV": {"PBEsol": -0.41, "RPBE": -0.445}}, "sites": [{"height_ang": -0.81, "segregation_energy_eV": {"PBEsol": -0.237, "RPBE": -0.238}, "r2SCAN": {"without_the_guest": {"neighbours_ang": "1 Ti at 2.703, 6 Ti at 2.935, 2 Ti at 2.994, 2 Ti at 3.014, 2 Ti at 3.416", "moment_muB": -0.44}, "neighbours_ang": "1 Ti at 2.414, 1 Ti at 2.826, 2 Ti at 2.896, 2 Ti at 2.901, 2 Ti at 2.957, 1 Ti at 3.026, 1 Ti at 3.046, 1 Ti at 3.088, 1 Ti at 3.489", "move_off_the_site_ang": 0.16, "moment_muB": 0.04}}, {"height_ang": -1.85, "segregation_energy_eV": {"PBEsol": -0.41, "RPBE": -0.445}, "r2SCAN": {"without_the_guest": {"neighbours_ang": "1 Ti at 2.703, 2 Ti at 2.801, 2 Ti at 2.898, 6 Ti at 2.935", "moment_muB": 0.41}, "neighbours_ang": "1 Ti at 2.520, 1 Ti at 2.562, 2 Ti at 2.752, 2 Ti at 2.794, 1 Ti at 2.831, 1 Ti at 3.057, 2 Ti at 3.081, 1 Ti at 3.240, 1 Ti at 3.391", "move_off_the_site_ang": 0.35, "moment_muB": 0.03}}, {"height_ang": -3.42, "r2SCAN": {"without_the_guest": {"neighbours_ang": "2 Ti at 2.801, 4 Ti at 2.898, 2 Ti at 2.936, 2 Ti at 2.957, 2 Ti at 2.994", "moment_muB": 0.0}, "neighbours_ang": "1 Ti at 2.513, 1 Ti at 2.543, 2 Ti at 2.773, 2 Ti at 2.791, 2 Ti at 2.964, 1 Ti at 2.992, 1 Ti at 3.036, 1 Ti at 3.371", "move_off_the_site_ang": 0.58, "moment_muB": 0.0}}, {"height_ang": -9.42, "r2SCAN": {"without_the_guest": {"neighbours_ang": "2 Ti at 2.866, 4 Ti at 2.879, 6 Ti at 2.936", "moment_muB": -0.01}, "neighbours_ang": "2 Ti at 2.801, 4 Ti at 2.824, 2 Ti at 2.880, 2 Ti at 2.930, 2 Ti at 2.967", "move_off_the_site_ang": 0.04, "moment_muB": -0.0}}, {"height_ang": 11.1, "role": "the reference", "stands_at_eV": 0.0, "r2SCAN": {"without_the_guest": {"neighbours_ang": "2 Ti at 2.866, 4 Ti at 2.876, 4 Ti at 2.936, 2 Ti at 2.943", "moment_muB": -0.0}, "neighbours_ang": "2 Ti at 2.786, 4 Ti at 2.824, 2 Ti at 2.906, 1 Ti at 2.926, 1 Ti at 2.931, 2 Ti at 2.957", "move_off_the_site_ang": 0.02, "moment_muB": 0.01}}], "clean_fault_r2SCAN": {"energy_mJ_per_m2": 294, "expansion_along_the_normal_ang": 0.18, "volume_for_each_site_ang3": 17.45}, "perfect_crystal_r2SCAN": {"space_group": "P6_3/mmc (194)", "unstrained_cell_to_which_the_indices_refer": {"a_ang": 2.936, "b_ang": 2.936, "c_ang": 4.639, "alpha": 90.0, "beta": 90.0, "gamma": 120.0}, "bulk_modulus_at_fixed_shape_and_sites_GPa": 117}, "structures_r2SCAN": {"about": "The atoms are those nearest the guest, in Å from it, with z along the fault's normal.", "cell_ang": [[5.872, -9.278, 0.0], [5.872, 9.278, 0.0], [0.44, 0.0, 23.067]], "at_a_height_of_-0.81_ang": ["Rh 0.000 0.000 0.000", "Ti 0.629 0.000 2.330", "Ti -2.826 0.000 -0.042", "Ti -1.290 2.305 -1.187", "Ti -1.290 -2.305 -1.187", "Ti -0.940 2.332 1.447", "Ti -0.940 -2.332 1.447", "Ti 1.507 2.292 -1.103", "Ti 1.507 -2.292 -1.103", "Ti 3.026 0.000 0.033", "Ti -1.323 0.000 -2.744", "Ti 1.517 0.000 -2.689", "Ti -2.365 0.000 2.565", "Ti 2.079 2.346 1.586", "Ti 2.079 -2.346 1.586", "Ti 0.117 2.338 -3.672", "Ti 0.117 -2.338 -3.672", "Ti 3.511 0.000 2.618", "Ti 0.127 4.640 -0.146", "Ti 0.127 -4.640 -0.146", "Ti 0.543 2.282 4.074", "Ti 0.543 -2.282 4.074", "Ti -3.856 -2.319 1.516", "Ti -3.856 2.319 1.516", "Ti -4.246 -2.310 -1.138", "Ti -4.246 2.310 -1.138", "Ti -4.263 0.000 -2.695", "Ti -0.908 0.000 5.008", "Ti -2.818 -2.318 -3.643", "Ti -2.818 2.318 -3.643"], "at_the_reference": ["Rh 0.000 0.000 0.000", "Ti 0.003 -2.246 -1.648", "Ti 0.003 2.246 -1.648", "Ti -1.435 -2.286 0.823", "Ti -1.435 2.286 0.823", "Ti 1.441 -2.288 0.822", "Ti 1.441 2.288 0.822", "Ti 1.410 0.000 2.540", "Ti -1.407 0.000 2.544", "Ti -2.925 0.000 -0.088", "Ti 2.930 0.000 -0.089", "Ti -1.527 0.000 -2.530", "Ti 1.533 0.000 -2.530", "Ti 0.003 -2.346 3.427", "Ti 0.003 2.346 3.427", "Ti -2.967 -2.355 -1.719", "Ti -2.967 2.355 -1.719", "Ti 2.972 -2.356 -1.719", "Ti 2.972 2.356 -1.719", "Ti 0.003 4.575 -0.033", "Ti 0.003 -4.575 -0.033", "Ti -4.364 0.000 2.489", "Ti 4.371 0.000 2.488", "Ti -2.929 -2.316 3.377", "Ti -2.929 2.316 3.377", "Ti 2.935 -2.316 3.376", "Ti 2.935 2.316 3.376", "Ti -1.460 -2.311 -4.232", "Ti -1.460 2.311 -4.232", "Ti 1.465 -2.311 -4.231"]}, "notes_on_the_results": {"doubts": ["r²SCAN gave the host's atoms moments of up to 0.73 μB, though it isn't a magnet, and magnetised the fault even without a guest. It tends to overstate metals' magnetism."]}, "run_times": ["r²SCAN relaxation of the perfect crystal, in the DFT code (2 atoms): 17 s on 8 vCPUs (AMD EPYC).", "r²SCAN single points of the perfect crystal, in the DFT code (18 atoms): 259 s on 8 vCPUs (AMD EPYC).", "r²SCAN relaxations and single points along a slip, in the DFT code, 2 runs (18 atoms): 1,032 to 3,156 s each on 16 vCPUs (AMD EPYC).", "a search of a guest's sites and forms on the learned potential PET-MAD (144 atoms): 42 s on 16 vCPUs (AMD EPYC).", "r²SCAN runs of the wide cell without a guest, in the DFT code, 2 runs (144 atoms): 102 to 595 s each on 16 vCPUs (AMD EPYC).", "r²SCAN relaxation and single point of a guest at one site, in the DFT code, 5 runs (144 atoms): 4,809 to 5,575 s each on 32 vCPUs (AMD EPYC).", "PBEsol search for the perfect crystal's volume, in the DFT code (2 atoms): 5 s on 8 vCPUs (AMD EPYC).", "PBEsol single points on r²SCAN's structures, in the DFT code, 3 runs (144 atoms): 654 to 689 s each on 16 vCPUs (AMD EPYC).", "RPBE search for the perfect crystal's volume, in the DFT code (2 atoms): 7 s on 8 vCPUs (AMD EPYC).", "RPBE single points on r²SCAN's structures, in the DFT code, 3 runs (144 atoms): 849 to 1,089 s each on 16 vCPUs (AMD EPYC)."]}